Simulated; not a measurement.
{"series": "Core-level shifts of F in anatase TiO₂", "what_changes": "its site, its partner and the charge", "about": "These values are gathered from the members' own records, and the series may have further members that aren't given here. A pair of members is compared in the methods that have both. The methods disagree on it if two put it in opposite orders, each by more than any stated margin, and it's otherwise too close to tell if one is within that margin. Signs are counted likewise. A percentage is null where the mean size is within the margin. Agreement between methods doesn't show that they're right.", "quantities": [{"quantity": "its F 1s shift, against the line of F_O(+1) in the same crystal, in eV", "methods_and_checks": ["Each is a ΔSCF shift in VASP, with a whole core hole, on r²SCAN's structure in a cell of 162 sites, and is positive for a higher binding energy. A small v is a vacancy. This method missed its lab check: r²SCAN's shifts of hosts' atoms were a mean 56% off those measured for the same bonds at surfaces, at interfaces and in films, mostly too large at charged defects and too small at neutral ones, and its shifts of guests were 89% off. That of Si–H in silicon had the wrong sign, and no metal's line was checked."], "members": [{"member": "Al_Ti–F_O(0)", "note": "The F has 1 Al at 1.91 Å, 2 Ti at 2.09 to 2.26 Å and 1 O at 2.42 Å.", "r²SCAN": -0.01, "HSE06": -0.1, "PBEsol": 0.03}, {"member": "F_O–H_i(+2)", "note": "The F has 3 Ti at 2.07 to 2.22 Å and 2 O at 2.48 Å.", "r²SCAN": 0.02, "HSE06": 0.02, "PBEsol": 0.01}, {"member": "F_O–Mg_Ti(-1)", "note": "The F has 2 Ti at 2.07 Å, 1 Mg at 2.09 Å and 2 O at 2.52 to 2.53 Å.", "r²SCAN": -0.29, "HSE06": -0.35, "PBEsol": -0.24}, {"member": "F_O–N_O(0)", "note": "The F has 3 Ti at 2.03 to 2.23 Å, 1 O at 2.47 Å and 1 N at 2.53 Å.", "r²SCAN": -0.23, "HSE06": -0.25, "PBEsol": -0.21}, {"member": "F_O–Y_Ti(0)", "note": "The F has 2 Ti at 2.15 to 2.17 Å, 1 Y at 2.25 Å and 6 O at 2.67 to 2.73 Å.", "r²SCAN": -0.37, "HSE06": -0.42, "PBEsol": -0.32}, {"member": "F_O–v_Ti(-3)", "note": "The F has 2 Ti at 1.96 to 1.97 Å.", "r²SCAN": -0.94, "HSE06": -0.99, "PBEsol": -0.86}], "agreement": {"margin": 0.1, "all methods": {"on_each_member's_sign": {"agree": 4, "disagree": 0, "too_close_to_tell": 2}, "on_each_pair's_order": {"agree": 12, "disagree": 0, "too_close_to_tell": 3}}, "HSE06 against r²SCAN": {"on_each_member's_sign": {"agree": 4, "disagree": 0, "too_close_to_tell": 2}, "on_each_pair's_order": {"agree": 12, "disagree": 0, "too_close_to_tell": 3}, "mean_difference": -0.045, "mean_absolute_difference_as_percent_of_the_mean_size": 14.5, "mean_absolute_difference_in_changes_between_members_as_percent_of_their_mean_size": 9.6}, "PBEsol against r²SCAN": {"on_each_member's_sign": {"agree": 4, "disagree": 0, "too_close_to_tell": 2}, "on_each_pair's_order": {"agree": 12, "disagree": 0, "too_close_to_tell": 3}, "mean_difference": 0.0383, "mean_absolute_difference_as_percent_of_the_mean_size": 13.4, "mean_absolute_difference_in_changes_between_members_as_percent_of_their_mean_size": 9.3}}}]}